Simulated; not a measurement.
{"formula": "V12Sn3Bi", "space_group": "Pmmm", "property": "altermagnetism and spin splitting", "method": {"name": "r²SCAN", "program": "dft", "known_error": "Its classing of a given order agreed with a second analysis for all 137 antiferromagnets in our tests, so it is as sure as the calculated order and structure."}, "notes": ["In the calculated order, spins are opposed in all of the V3–V4 pairs at 2.42 Å and in all of the V2–V2 pairs at 2.43 Å. An element's sites are numbered as they come in the structure. The real crystal's pattern can be another.", "The values leave out spin–orbit coupling."], "caution": "The crystal's structure or ground state is in some doubt; see the notes after the results.", "values": {"is_altermagnet": false, "largest_spin_moment_within_a_sphere_μB": 0.98}, "structure": {"cell": {"a": 4.988, "b": 4.991, "c": 9.896}, "sites": [["V", "2m", 0, 0.2561, 0], ["V", "2n", 0, 0.2438, 0.5], ["V", "2s", 0.5, 0, 0.1254], ["V", "2s", 0.5, 0, 0.3701], ["V", "4x", 0.2396, 0.5, 0.2465], ["Sn", "1f", 0.5, 0.5, 0], ["Sn", "2q", 0, 0, 0.2496], ["Bi", "1h", 0.5, 0.5, 0.5]], "relaxed_in": "r²SCAN", "starting_structure": "a guess, made by putting other elements into a structure that a learned potential had relaxed, and scaling its cell"}, "ground_state": {"method": "r²SCAN", "program": "dft", "energy_above_hull_meV_per_atom": 55, "magnetic_order": "antiferromagnetic"}, "notes_on_the_results": {"notes": ["It isn't an altermagnet, since an inversion takes one spin's atoms to the other's, which makes the two spins' bands the same at every k-point. None of the orders that were searched is one.", "The remaining notes are on the crystal's structure and ground state.", "DFT often gives a metal weak moments that the real one lacks, so this one's may not be real.", "In its magnetic order, a distortion strains the crystal by up to 0.8% and shifts atoms by up to 0.09 Å, which is averaged out in the structure that is given."]}}